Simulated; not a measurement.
{"material": "Fm-3m TbTe(100) on P-4m2 InGaSb₂(100) [zincblende (110)]", "family": "metals on semiconductors and insulators", "design": {"substrate": "InGaSb2", "film": "TbTe", "fit": 1}, "method": "One abrupt interface between two stoichiometric slabs in vacuum, at 0 K, with the film strained to the substrate. Indices are on the axes of each space group's standard setting. Each crystal was relaxed beforehand in r²SCAN+rVV10 in VASP. The learned potential PET-MAD ranked its faces and endings, and with D3 chose the arrangement, and but for magnetic metals and some other magnets set the film's thinning and inner displacements and each slab's far face, which DFT holds as they are. r²SCAN+rVV10 in our DFT code (PAW, 480 eV, dipole correction) relaxed up to 6 Å on each side of the interface, and the same atoms of each slab alone, for up to three pairs of endings. The values are those of the pair with the highest work of separation less the cost of its two cuts, which is the potential's less what the bare slabs gain in DFT. Band edges are those of the unstrained bulk crystals in HSE06, plus any spin–orbit shift, lined up by the atoms' potentials in each slab's middle, and followed to the interface along any field there. The spin–orbit shifts of InGaSb₂ are HSE06's own, on that build. They're how far the whole zone's edges move, against the mean potential, when the coupling is turned on.", "check_against_measurements": {"summary": "The barriers were compared with published measurements on 249 pairs, whatever face was measured and with a pair's two barriers related by its measured gap, and were 0.45 eV off for electrons and 0.53 for holes (root mean square), with the largest misses on wide gaps. Their differences between two substrates under one metal beat predicting none, though for electrons only narrowly without the gaps of over 5 eV, but those between two metals on one substrate didn't: they were 0.44 eV off against 0.38, though 70% of those measured at 0.2 eV or more had the right sign. The works were compared with those of 62 pairs, mostly from liquid drops on ceramics or glass and then raised by 28% (the median by which the solid metals' calculated surface energies exceed their liquids' measured surface tensions), and were 0.76 J/m² too high on average, most of all on nitrides, SiC and diamond, and their differences were worse than predicting none (1.04 against 0.54 J/m²). The dipole is unchecked. Where two metals' barriers were calculated to differ by 0.65 eV or more, the measured difference was typically a third of that, so a ranking of metals is the calculation's, and may not hold in real contacts. The 25 electron barriers that were calculated at 0.6 eV or less, with 1.5 eV or more for holes, were 0.5 eV too low on average. About a fifth of the library was added after this comparison: most of its magnets, ordered alloys and semimetals, every crystal of over 24 atoms, and those with Pr, Nd or a noble gas. Eleven electron barriers with those metals, seven of them Cr's, were then 0.77 eV off, or 0.43 without Cr on BN, which was 2.2 eV too low. Three more were stopped unfinished.", "properties": {"electron barrier": {"bar": "missed, with an error in a change of substrate of 0.63 eV, against a bar of 0.40 and 1.31 for predicting no change", "least_change_taken_as_resolved": "0.65 eV"}, "hole barrier": {"bar": "missed, with an error in a change of substrate of 0.80 eV, against a bar of 0.40 and 1.71 for predicting no change", "least_change_taken_as_resolved": "0.8 eV"}}, "failed": {"a barrier's change between two metals on one substrate": "an error of 0.44 eV, against a bar of 0.40 and 0.38 for predicting no change", "work of separation": "an error in a change of 1.04 J/m², against a bar of 0.45 and 0.54 for predicting no change"}}, "known_limit": "Against measurements of liquid metals on crystals with a gap, this method's works of separation did worse than predicting no change. They are those of ideal, clean faces, and can be many times the measured ones, above all on diamond, SiC and nitrides. Where our DFT code holds a lanthanide's 4f shell in the core, it uses pslibrary's PAW files with an added f projector. That projector was set by agreement with VASP, so a repeat in VASP isn't wholly independent.", "warnings": ["Under this face, InGaSb₂'s ordered cell has planes with unlike shares of In and Ga, where a random alloy's are alike. So its bare levels and the values belong to this ordering and ending, and needn't be the alloy's.", "The 4f electrons of Tb are held in the core, as for a trivalent atom, by pslibrary's PAW files with an added f projector that was set by agreement with VASP.", "InGaSb₂ is a small ordered cell, which stands for a crystal whose mixed atoms are usually disordered. Its gap and band edges may differ from a random one's by a few tenths of an eV.", "Nothing tests how far the two crystals would react in time, or whether this interface could be grown. Other faces, endings or oxygen contents can give very different values."], "caution": "Some of these results are doubtful; see the notes after them.", "substrate": {"formula": "InGaSb2", "space_group": "P-4m2", "lattice_lengths_A": [4.445, 4.445, 6.388], "face": "(100)", "cells_in_the_ending": 1, "outer_planes_before_relaxing": "InSb, GaSb at 2.2 Å", "on_the_relaxed_bare_face": "each element's outermost atom lies at a depth of 0.0 Å for Sb, 0.7 Å for In and 2.4 Å for Ga", "hse06_gap_eV": 0.08, "r2scan_rvv10_gap_without_spin_orbit_coupling_eV": 0.06, "spin_orbit_coupling_included": true, "bare_ionisation_energy_eV": 4.41, "bare_electron_affinity_eV": 4.33}, "film": {"formula": "TbTe", "space_group": "Fm-3m", "lattice_lengths_A": [6.145, 6.145, 6.145], "face": "(100)", "cells_in_the_ending": 1, "outer_planes_before_relaxing": "TbTe, TbTe at 3.1 Å", "on_the_relaxed_bare_face": "each element's outermost atom lies at a depth of 0.0 Å for Te and 0.7 Å for Tb", "note": "The lattice lengths are the unstrained crystal's, and the bare levels the strained film's.", "bare_work_function_eV": 3.33}, "fit": "3 cells of TbTe(100) on 2 of InGaSb₂(100), with [011] along [010], in 56.8 Å² and 64 atoms; the film is strained by +2.3% and −2.0% in the plane and +0.1% along its normal", "values": {"electron_barrier_eV": null, "hole_barrier_eV": null, "work_of_separation_J_per_m2": 0.96, "shortest_distance_across_A": 3.02, "interface_dipole_eV": null}, "standard_errors": {"electron_barrier_eV": null, "hole_barrier_eV": null, "interface_dipole_eV": null}, "definitions": {"electron_barrier_eV": "The substrate's conduction edge less the Fermi level.", "hole_barrier_eV": "The Fermi level less the substrate's valence edge.", "work_of_separation_J_per_m2": "The energy to part the interface into two relaxed slabs, with the film still strained.", "shortest_distance_across_A": "The shortest distance between an atom of the substrate and one of the film.", "interface_dipole_eV": "How far joining raises the film's levels against the substrate's, from where a common vacuum level puts them.", "standard_errors": "Rough allowances for tied endings, a field in a slab, charge in r²SCAN's bands or a semimetal's gap on the k-mesh. They aren't statistical, and leave out the method's own error."}, "search": ["the learned potential PET-MAD, with D3's dispersion, relaxed 32 placings of 2 pairs of endings, and has a work of separation of 0.82 J/m² for this one", "InGaSb₂ ends, before relaxing and in one cell of its face, in InSb, GaSb at 2.2 Å", "TbTe ends, before relaxing and in one cell of its face, in TbTe, TbTe at 3.1 Å", "InGaSb₂'s indices are on its ordered cell's axes, and its (100) is the (110) face of its parent zincblende", "the potential has no spin, and was given Y in place of Tb"], "other_endings": null, "bonding": "shortest distance across 3.02 Å (Tb–In, the film's atom first); contacts within 1.17 times their covalent radii and 0.7 Å of both atoms' shortest: Tb–In 7.0 per nm² at 3.02–3.42 Å, Tb–Sb 7.0 per nm² at 3.19–3.20 Å", "structure": {"cell_A": [[4.445, 0.0, 0.0], [0.0, 12.776, 0.0], [0.0, 0.0, 48.0]], "symbols": "Ga Sb In Sb Ga Sb In Sb Ga Sb In Sb Ga Sb In Sb Ga Sb In Sb Ga Sb In Sb Ga Sb In Sb Ga Sb In Sb Ga Sb In Sb Ga Sb In Sb Tb Te Tb Te Tb Te Tb Te Tb Te Tb Te Tb Te Tb Te Tb Te Tb Te Tb Te Tb Te", "substrate_atoms": 40, "positions_from_the_learned_potential_A": [[2.22, 2.76, 8.22], [4.44, 1.56, 7.35], [0.0, 0.08, 9.79], [2.22, 4.74, 9.95], [2.22, 3.19, 12.12], [0.0, 1.71, 12.12], [0.0, 0.0, 14.34], [2.22, 4.68, 14.34], [2.22, 3.19, 16.56], [0.0, 1.71, 16.56], [0.0, 0.0, 18.78], [2.22, 4.68, 18.78], [2.22, 3.19, 21.0], [0.0, 1.71, 21.0], [4.44, 0.14, 23.34], [2.22, 4.52, 23.3], [2.22, 3.18, 25.7], [4.44, 1.62, 25.77], [4.44, 12.61, 28.1], [2.22, 5.04, 27.67], [2.22, 9.15, 8.22], [4.44, 7.95, 7.35], [0.0, 6.47, 9.79], [2.22, 11.12, 9.95], [2.22, 9.58, 12.12], [0.0, 8.1, 12.12], [0.0, 6.39, 14.34], [2.22, 11.07, 14.34], [2.22, 9.58, 16.56], [0.0, 8.1, 16.56], [0.0, 6.39, 18.78], [2.22, 11.07, 18.78], [2.22, 9.58, 21.0], [0.0, 8.1, 21.0], [0.0, 6.21, 23.11], [2.22, 11.22, 23.12], [2.22, 9.6, 25.17], [4.44, 8.16, 25.07], [4.44, 7.07, 27.58], [2.22, 10.58, 27.61], [2.23, 7.23, 40.03], [0.01, 9.36, 40.65], [0.02, 9.35, 37.54], [2.24, 7.23, 37.1], [2.22, 7.25, 34.0], [0.0, 9.35, 34.28], [4.44, 9.55, 29.67], [2.22, 7.36, 30.95], [2.23, 2.97, 40.03], [0.01, 5.1, 40.65], [0.02, 5.09, 37.54], [2.24, 2.97, 37.1], [2.22, 2.98, 34.01], [0.0, 5.12, 34.18], [4.44, 5.23, 29.98], [2.22, 2.96, 30.95], [2.23, 11.49, 40.03], [0.01, 0.84, 40.65], [0.02, 0.83, 37.54], [2.24, 11.48, 37.1], [2.22, 11.5, 34.12], [0.0, 0.86, 34.26], [4.44, 0.78, 31.15], [2.22, 11.39, 31.16]], "relaxed_positions_A": [[2.22, 2.76, 8.22], [4.44, 1.56, 7.35], [0.0, 0.08, 9.79], [2.22, 4.74, 9.95], [2.22, 3.19, 12.12], [0.0, 1.71, 12.12], [0.0, 0.0, 14.34], [2.22, 4.68, 14.34], [2.22, 3.19, 16.56], [0.0, 1.71, 16.56], [0.0, 0.0, 18.78], [2.22, 4.68, 18.78], [2.22, 3.19, 21.0], [0.0, 1.71, 21.0], [4.44, 0.14, 23.34], [2.22, 4.52, 23.31], [2.22, 3.2, 25.71], [4.44, 1.63, 25.78], [4.44, 12.6, 28.07], [2.22, 5.05, 27.69], [2.22, 9.15, 8.22], [4.44, 7.95, 7.35], [0.0, 6.47, 9.79], [2.22, 11.12, 9.95], [2.22, 9.58, 12.12], [0.0, 8.1, 12.12], [0.0, 6.39, 14.34], [2.22, 11.07, 14.34], [2.22, 9.58, 16.56], [0.0, 8.1, 16.56], [0.0, 6.39, 18.78], [2.22, 11.07, 18.78], [2.22, 9.58, 21.0], [0.0, 8.1, 21.0], [-0.0, 6.21, 23.12], [2.22, 11.23, 23.12], [2.22, 9.61, 25.17], [4.44, 8.17, 25.08], [4.44, 7.08, 27.59], [2.22, 10.6, 27.6], [2.21, 7.22, 40.03], [-0.02, 9.35, 40.64], [-0.01, 9.35, 37.53], [2.22, 7.22, 37.1], [2.22, 7.25, 34.0], [0.0, 9.36, 34.28], [4.44, 9.58, 29.65], [2.22, 7.39, 30.95], [2.21, 2.97, 40.03], [-0.02, 5.09, 40.64], [-0.01, 5.09, 37.53], [2.22, 2.96, 37.1], [2.23, 3.0, 34.1], [0.0, 5.13, 34.16], [4.44, 5.25, 29.99], [2.22, 2.98, 31.0], [2.21, 11.48, 40.03], [-0.02, 0.84, 40.64], [-0.01, 0.83, 37.53], [2.22, 11.48, 37.1], [2.23, 11.48, 34.16], [0.0, 0.85, 34.23], [4.44, 0.79, 31.08], [2.22, 11.4, 31.19]], "largest_force_eV_per_A": 0.069}, "notes_on_the_results": {"warnings": ["Spin–orbit coupling may close or invert InGaSb₂'s gap, so its edges may be out by a few tenths of an eV.", "The Fermi level has reached r²SCAN's own conduction band, whose carriers hold it back, so the barriers are less sure. The edges are read just behind the relaxed atoms.", "The joined cell has rearranged, moving an atom of Tb in TbTe by 1.4 Å, and another search could end elsewhere.", "The comparison with measurements had no search of the whole zone, and took every spin–orbit shift from r²SCAN, so it doesn't test how the edges of InGaSb₂ are found here.", "Another pair of endings ties with the first, in this ranking or in the potential's alone, so its values could have come first."], "why_null": "Values of electron_barrier_eV, hole_barrier_eV, interface_dipole_eV and other_endings that aren't known to be sound are left out."}, "run_times": ["structure search with the learned potential PET-MAD and D3 (64 atoms): 139 s on 16 vCPUs (AMD EPYC).", "r²SCAN+rVV10 potentials and edges of a bulk crystal in our DFT code (4 atoms): 4 s on 16 vCPUs (AMD EPYC).", "HSE06 band edges of a bulk crystal in our DFT code (4 atoms): 6 s on 16 vCPUs (AMD EPYC).", "r²SCAN+rVV10 relaxation of a slab in our DFT code, 5 runs (24 to 64 atoms): 35 to 201 s each on 16 vCPUs (AMD EPYC, Intel Xeon).", "r²SCAN+rVV10 single point of a slab in our DFT code, 5 runs (24 to 64 atoms): 25 to 296 s each on 16 vCPUs (AMD EPYC, Intel Xeon).", "HSE06 band edges of InGaSb₂, at listed points and over the zone, in our DFT code (4 atoms): 8 s on 16 vCPUs (AMD EPYC).", "HSE06 band edges of InGaSb₂ over the zone, without and with spin–orbit coupling, each started from r²SCAN, in our DFT code (4 atoms): 70 s on 16 vCPUs (Intel Xeon)."]}